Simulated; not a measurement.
{"material": "amorphous Si₅₉Sc₂₄Ta₁₂Sr₅ oxynitride with 8% N", "family": "silicate, aluminate and oxynitride glasses", "design": {"Al": 0, "Mg": 0, "Sr": 5, "La": 0, "Y": 0, "Sc": 24, "Ta": 12, "Ti": 0, "nitrogen": 8}, "nominal_atomic_percent": {"Si": 20.94, "Sc": 8.52, "Ta": 4.26, "Sr": 1.77, "O": 59.34, "N": 5.16}, "method": "One small cell of this glass, which a learned potential quenched from the melt. r²SCAN in the DFT code relaxed the atoms without spin, in a cell whose volume the potential had set, and HSE06 was run on the result. A gap lies between a cell's highest filled and lowest empty levels at Γ, so tail and defect states count. The formation energy is from the elements' crystals and O₂ and N₂ molecules, with no correction. The quench is many orders of magnitude faster than any real melt's, and the glass has no hydrogen or pores, so a deposited film may be denser or lighter. This composition may crystallise, unmix or lose nitrogen when it is really melted.", "check_against_measurements": "None of these values has been checked against measurements.", "atoms_in_the_cell": {"N": 4, "O": 47, "Sc": 7, "Si": 17, "Sr": 1, "Ta": 3}, "shows_crystalline_order": false, "formation_energy_ev_per_atom": -2.931, "r2scan_gap_ev": 3.276, "hse06_gap_ev": 4.355, "relaxation": {"converged": true, "steps": 12, "energy_change_ev": -0.222, "largest_force_left_ev_per_angstrom": 0.019}, "structure_from_the_learned_potential": {"cubic_cell_side_angstrom": 10.345, "positions_angstrom": {"N": [[1.863, 0.057, 6.171], [3.6, 8.712, 8.632], [2.76, 8.173, 3.334], [5.596, 8.1, 2.579]], "O": [[5.191, 0.091, 6.507], [9.641, 9.286, 5.738], [2.378, 6.999, 10.193], [8.782, 2.319, 3.393], [9.15, 0.769, 9.508], [7.774, 3.947, 5.624], [6.741, 1.935, 9.817], [9.001, 6.756, 6.787], [2.393, 2.338, 4.838], [7.919, 7.538, 4.456], [5.706, 4.65, 3.977], [3.117, 9.831, 0.603], [7.344, 10.228, 4.779], [7.445, 6.672, 1.309], [6.494, 6.53, 7.487], [7.673, 8.752, 8.36], [0.55, 8.939, 8.121], [2.918, 5.018, 1.729], [7.765, 4.202, 0.576], [9.312, 9.331, 3.199], [7.695, 1.148, 7.224], [0.479, 6.798, 3.845], [5.18, 3.699, 0.838], [6.058, 2.119, 4.963], [5.738, 9.838, 10.038], [6.174, 4.374, 8.901], [2.874, 3.344, 9.945], [4.653, 7.979, 5.237], [5.146, 7.172, 10.238], [4.73, 10.23, 3.926], [9.902, 5.497, 1.059], [1.676, 7.875, 5.966], [0.103, 0.276, 1.324], [8.061, 9.258, 0.908], [3.908, 1.102, 8.988], [0.228, 8.162, 1.011], [8.423, 5.158, 3.266], [0.017, 2.093, 6.046], [5.273, 4.286, 6.509], [4.063, 5.931, 8.256], [3.227, 2.577, 2.203], [2.648, 5.698, 4.715], [1.346, 1.207, 9.605], [10.063, 2.788, 0.763], [2.221, 2.499, 7.484], [0.694, 4.077, 3.202], [8.449, 6.379, 9.296]], "Sc": [[1.36, 6.441, 1.692], [6.66, 6.271, 3.313], [8.521, 2.029, 5.467], [9.275, 6.012, 4.984], [2.655, 3.982, 3.728], [1.544, 8.88, 9.822], [3.64, 9.175, 6.538]], "Si": [[9.539, 9.266, 1.618], [3.777, 7.133, 9.325], [3.56, 3.663, 1.058], [0.745, 9.178, 6.536], [6.436, 3.472, 10.193], [5.786, 0.48, 5.081], [10.3, 1.367, 0.1], [4.388, 8.519, 3.733], [1.6, 1.748, 6.135], [8.51, 9.059, 4.582], [2.603, 2.081, 8.976], [6.184, 3.774, 5.252], [4.117, 9.987, 9.685], [8.44, 5.72, 0.401], [7.945, 7.161, 7.931], [5.49, 5.287, 7.765], [1.982, 7.148, 4.479]], "Sr": [[2.321, 0.479, 2.972]], "Ta": [[9.44, 3.724, 2.392], [6.335, 8.263, 0.899], [7.459, 0.353, 8.819]]}}, "structure_relaxed_by_dft": {"cubic_cell_side_angstrom": 10.345, "positions_angstrom": {"N": [[1.904, 0.037, 6.137], [3.581, 8.702, 8.627], [2.784, 8.195, 3.313], [5.629, 8.1, 2.58]], "O": [[5.156, 0.108, 6.462], [9.651, 9.316, 5.698], [2.326, 6.989, 10.153], [8.809, 2.33, 3.479], [9.182, 0.821, 9.46], [7.776, 3.862, 5.708], [6.747, 1.931, 9.854], [9.031, 6.771, 6.804], [2.39, 2.333, 4.828], [7.952, 7.559, 4.472], [5.786, 4.684, 4.004], [3.05, 9.825, 0.582], [7.342, 10.249, 4.779], [7.452, 6.646, 1.324], [6.507, 6.525, 7.51], [7.694, 8.744, 8.375], [0.553, 8.948, 8.085], [2.863, 5.033, 1.701], [7.747, 4.197, 0.583], [9.289, 9.363, 3.162], [7.63, 1.089, 7.296], [0.512, 6.827, 3.767], [5.167, 3.718, 0.866], [6.026, 2.129, 4.943], [5.702, 9.798, 10.061], [6.145, 4.352, 8.896], [2.918, 3.382, 9.9], [4.678, 7.975, 5.216], [5.053, 7.164, 10.301], [4.736, 10.23, 3.888], [9.896, 5.464, 1.092], [1.647, 7.853, 5.925], [0.117, 0.229, 1.249], [8.051, 9.282, 0.852], [3.888, 1.083, 8.996], [0.189, 8.124, 1.011], [8.453, 5.166, 3.374], [0.028, 2.055, 6.059], [5.258, 4.309, 6.492], [4.057, 5.932, 8.254], [3.183, 2.605, 2.181], [2.657, 5.709, 4.655], [1.35, 1.287, 9.616], [10.05, 2.76, 0.853], [2.246, 2.493, 7.458], [0.669, 4.062, 3.295], [8.443, 6.37, 9.31]], "Sc": [[1.347, 6.451, 1.649], [6.733, 6.276, 3.336], [8.533, 2.006, 5.535], [9.368, 6.089, 4.983], [2.666, 3.971, 3.748], [1.494, 8.871, 9.794], [3.683, 9.157, 6.543]], "Si": [[9.513, 9.26, 1.576], [3.74, 7.128, 9.312], [3.533, 3.684, 1.042], [0.765, 9.172, 6.495], [6.412, 3.472, 10.205], [5.773, 0.501, 5.048], [10.316, 1.393, 0.104], [4.402, 8.531, 3.729], [1.623, 1.723, 6.126], [8.511, 9.094, 4.562], [2.617, 2.105, 8.959], [6.207, 3.77, 5.274], [4.078, 9.97, 9.693], [8.454, 5.692, 0.402], [7.959, 7.16, 7.939], [5.483, 5.288, 7.761], [2.004, 7.166, 4.441]], "Sr": [[2.347, 0.479, 2.949]], "Ta": [[9.446, 3.712, 2.475], [6.328, 8.214, 0.886], [7.47, 0.341, 8.895]]}}, "run_times": ["a learned potential's quench at 7 K/ps in LAMMPS, 4 melts to a run, 4 runs (400 atoms): 2,706 to 3,769 s each on 4 vCPUs (AMD EPYC, Intel Xeon).", "a learned potential's quench of 6 small cells in LAMMPS (81 atoms): 255 s on 4 vCPUs (AMD EPYC).", "r²SCAN relaxation, 6 runs (77 to 82 atoms): 57 to 88 s each on 16 vCPUs (Intel Xeon).", "r²SCAN single point, 6 runs (77 to 82 atoms): 6 to 17 s each on 16 vCPUs (AMD EPYC, Intel Xeon).", "HSE06 single point, 6 runs (77 to 82 atoms): 25 to 49 s each on 16 vCPUs (Intel Xeon)."]}